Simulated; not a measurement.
{"formula": "RaHgF5", "space_group": "Immm", "property": "band gap", "method": {"name": "HSE06, without phonons or spin–orbit coupling", "program": "dft", "known_error": "We have no test on such magnets, and in our tests on 44 magnetic insulators of 3d metals HSE06 missed the measured gap by 0.7 eV on average."}, "notes": ["Whether the gap is direct is judged in the zone of the magnetic cell, which is 4 times as large as the crystal's primitive cell and folds its bands.", "HSE06 with spin–orbit coupling isn't set up here for magnets.", "Spin–orbit coupling, which is left out, may change this gap.", "The remaining notes are on the crystal's structure and ground state.", "Nearly all the compounds of Ra from which the hull is built are copies of like elements' compounds, so a missing competing phase is likelier than usual.", "Without a U, r²SCAN can turn an insulating oxide or halide with moments into a metal.", "r²SCAN can give a metal moments that are too large, or that the real one lacks, and can choose the wrong order."], "structure": {"cell": {"a": 4.642, "b": 7.082, "c": 9.373}, "sites": [["Ra", "2a", 0, 0, 0], ["Hg", "2c", 0.5, 0.5, 0], ["F", "2d", 0.5, 0, 0.5], ["F", "4h", 0, 0.3056, 0.5], ["F", "4i", 0, 0, 0.281]], "relaxed_in": "r²SCAN", "starting_structure": "a guess, made by putting other elements into another crystal's structure, with its cell estimated from like compounds, by learned potentials and a fit to DFT's volumes"}, "values": {"band_gap_eV": 0.58, "gap_type": "indirect", "least_direct_gap_eV": 1.24, "band_gap_with_spin_orbit_eV": null, "sizes_of_the_largest_moments_within_atomic_spheres_μB": {"Hg": 0.36, "F": 0.18}}, "ground_state": {"method": "r²SCAN", "program": "dft", "energy_above_hull_meV_per_atom": 70, "band_gap_eV": 0.0, "band_gap_with_spin_orbit_eV": 0.0, "magnetic_order": "antiferromagnetic"}, "notes_on_the_results": {"notes": ["The structure was relaxed as a metal's, since r²SCAN leaves it no gap."]}, "run_times": {"this_property": ["HSE06 single point with band energies, 2 runs (28 atoms, 8 k-points, spin-polarised): 35 s (bands at 2 k-points) and 41 s (bands at 5 k-points) on 32 vCPUs (AMD EPYC)."]}}